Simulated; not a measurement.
{"series": "Adsorption of the hydrides of Si, P, S and Cl on Si(111), with one Cl on each top Si atom, beyond DFT", "what_changes": "the element", "about": "These values are gathered from the members' own records, and the series may have further members that aren't given here. A pair of members is compared in the methods that have both. The methods disagree on it if two put it in opposite orders, each by more than any stated margin, and it's otherwise too close to tell if one is within that margin. Signs are counted likewise. A percentage is null where the mean size is within the margin. Agreement between methods doesn't show that they're right.", "quantities": [{"quantity": "adsorption energy, in eV", "methods_and_checks": ["Plane-wave PAW DFT, with one adsorbate in a periodic slab's cell. A learned potential proposed the poses, r²SCAN+rVV10 relaxed the best, and the other functionals took its lowest structure, which they relaxed again on metals and left as it was elsewhere, so another form may be lower in them. Each value is for the lowest structure found in which the adsorbate stays whole, counted from the clean slab and the free adsorbate, and is negative for binding. A member that reacted in every start, or in effect in its lowest structure, is missing. Reactions weren't searched for and no barrier was calculated, so a member with no remark on a lower product may be only metastable too. Members can also differ in their cell, as each one's coverage shows, and unlike surfaces in their slab's thickness and in how fully they're ended. The methods beyond DFT are single points on r²SCAN+rVV10's structures. The RPA takes the whole slab and PBEsol's orbitals, and rSE adds renormalised single excitations. A CCSD(T)-corrected value is RPA+rSE's on the slab, or failing that r²SCAN+rVV10's, plus CCSD(T)'s difference from it on a capped cluster."], "members": [{"member": "SiH4", "note": "0.9 per nm²; no bond to the surface; in r²SCAN+rVV10 its class is unchecked against measurements; in CCSD(T) its class is unchecked against measurements", "CCSD(T)-corrected": -0.14, "RPA+rSE": -0.14, "RPA": -0.11, "r²SCAN+rVV10": -0.14, "rev-vdW-DF2": -0.14, "RPBE-D3": -0.14, "HSE06-D3": -0.18, "ωB97M-V": -0.16}, {"member": "H2S", "note": "0.9 per nm²; no bond to the surface; in r²SCAN+rVV10 its class is unchecked against measurements; in CCSD(T) its class is unchecked against measurements", "CCSD(T)-corrected": -0.15, "RPA+rSE": -0.15, "RPA": -0.1, "r²SCAN+rVV10": -0.15, "rev-vdW-DF2": -0.13, "RPBE-D3": -0.15, "HSE06-D3": -0.17, "ωB97M-V": -0.15}, {"member": "HCl", "note": "0.9 per nm²; no bond to the surface; in r²SCAN+rVV10 its class is unchecked against measurements; in CCSD(T) its class is unchecked against measurements", "CCSD(T)-corrected": -0.15, "RPA+rSE": -0.15, "RPA": -0.11, "r²SCAN+rVV10": -0.15, "rev-vdW-DF2": -0.14, "RPBE-D3": -0.15, "HSE06-D3": -0.16, "ωB97M-V": -0.15}], "agreement": {"margin": 0.05, "all methods": {"on_each_member's_sign": {"agree": 3, "disagree": 0}, "on_each_pair's_order": {"agree": 0, "disagree": 0, "too_close_to_tell": 3}}, "RPA+rSE against CCSD(T)-corrected": {"on_each_member's_sign": {"agree": 3, "disagree": 0}, "on_each_pair's_order": {"agree": 0, "disagree": 0, "too_close_to_tell": 3}, "mean_difference": 0.0, "mean_absolute_difference_as_percent_of_the_mean_size": 0.0, "mean_absolute_difference_in_changes_between_members_as_percent_of_their_mean_size": null}, "RPA against CCSD(T)-corrected": {"on_each_member's_sign": {"agree": 3, "disagree": 0}, "on_each_pair's_order": {"agree": 0, "disagree": 0, "too_close_to_tell": 3}, "mean_difference": 0.04, "mean_absolute_difference_as_percent_of_the_mean_size": 27.3, "mean_absolute_difference_in_changes_between_members_as_percent_of_their_mean_size": null}, "r²SCAN+rVV10 against CCSD(T)-corrected": {"on_each_member's_sign": {"agree": 3, "disagree": 0}, "on_each_pair's_order": {"agree": 0, "disagree": 0, "too_close_to_tell": 3}, "mean_difference": 0.0, "mean_absolute_difference_as_percent_of_the_mean_size": 0.0, "mean_absolute_difference_in_changes_between_members_as_percent_of_their_mean_size": null}, "rev-vdW-DF2 against CCSD(T)-corrected": {"on_each_member's_sign": {"agree": 3, "disagree": 0}, "on_each_pair's_order": {"agree": 0, "disagree": 0, "too_close_to_tell": 3}, "mean_difference": 0.01, "mean_absolute_difference_as_percent_of_the_mean_size": 6.8, "mean_absolute_difference_in_changes_between_members_as_percent_of_their_mean_size": null}, "RPBE-D3 against CCSD(T)-corrected": {"on_each_member's_sign": {"agree": 3, "disagree": 0}, "on_each_pair's_order": {"agree": 0, "disagree": 0, "too_close_to_tell": 3}, "mean_difference": 0.0, "mean_absolute_difference_as_percent_of_the_mean_size": 0.0, "mean_absolute_difference_in_changes_between_members_as_percent_of_their_mean_size": null}, "HSE06-D3 against CCSD(T)-corrected": {"on_each_member's_sign": {"agree": 3, "disagree": 0}, "on_each_pair's_order": {"agree": 0, "disagree": 0, "too_close_to_tell": 3}, "mean_difference": -0.0233, "mean_absolute_difference_as_percent_of_the_mean_size": 15.9, "mean_absolute_difference_in_changes_between_members_as_percent_of_their_mean_size": null}, "ωB97M-V against CCSD(T)-corrected": {"on_each_member's_sign": {"agree": 3, "disagree": 0}, "on_each_pair's_order": {"agree": 0, "disagree": 0, "too_close_to_tell": 3}, "mean_difference": -0.00667, "mean_absolute_difference_as_percent_of_the_mean_size": 4.5, "mean_absolute_difference_in_changes_between_members_as_percent_of_their_mean_size": null}}}]}